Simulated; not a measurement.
{"series": "A film of a polar (Pca2₁) fluorite-type crystal (111), 6 cation planes thick, at the polar bulk's lattice, between Ru(0001) electrodes, polarised upwards, with one O vacancy just above cation plane 1 (by its place in the cubic fluorite), on a site that is fourfold in the bulk", "what_changes": "the film", "about": "These values are gathered from the members' own records, and the series may have further members that aren't given here. A pair of members is compared in the methods that have both. The methods disagree on it if two put it in opposite orders, each by more than any stated margin, and it's otherwise too close to tell if one is within that margin. Signs are counted likewise. A percentage is null where the mean size is within the margin. Agreement between methods doesn't show that they're right.", "quantities": [{"quantity": "the energy to make the defect, in eV, against half of O₂", "methods_and_checks": ["Each is a shorted, periodic stack at 0 K, relaxed in r²SCAN+rVV10 in VASP from one domain, with interfaces that the learned potential PET-MAD proposed. The other methods are single points on that structure. The electrodes are strained onto the film, by amounts and in cells that can differ between members. An alloy is one ordered arrangement. A stack with an electrode of pure Fe, Co or Ni has collinear spin, and any other has no spin, even if it's magnetic. A defect can trade electrons with the electrodes, and a charged one is then a sheet of charge, which can cost more than a dilute one would. These energies have no measured values to be checked against. Faces of nearly the same energy can have very different barriers, and the search can miss a lower one. Between HfO₂, Hf₀.₅Zr₀.₅O₂ and ZrO₂ on one electrode, beyond the usual shift between those films, 30% of the barriers differed by over 0.25 eV (14% of their mean), and the worst by 2.5 eV, which can reverse the change on switching. So such a difference may come from the face that was found, and not from the film or electrode."], "members": [{"member": "HfO₂", "note": "There is one in 45 Å², and the emptied site is 1.0 Å above the bottom cation plane. Its cell has 45 Å², with an electrode strained by up to 2%. It has doubts on a change in the film itself.", "r²SCAN+rVV10": 5.12, "PBEsol": 4.64, "LDA": 5.08, "RPBE": 4.16}, {"member": "Hf₀.₅Zr₀.₅O₂", "note": "There is one in 45 Å², and the emptied site is 1.0 Å above the bottom cation plane. Its cell has 45 Å², with an electrode strained by up to 3%. It has doubts on a change in the film itself.", "r²SCAN+rVV10": 5.0, "PBEsol": 4.55, "LDA": 5.0, "RPBE": 4.04}, {"member": "ZrO₂", "note": "There is one in 46 Å², and the emptied site is 1.0 Å above the bottom cation plane. Its cell has 46 Å², with an electrode strained by up to 3%. It has doubts on a change in the film itself.", "r²SCAN+rVV10": 4.98, "PBEsol": 4.51, "LDA": 4.95, "RPBE": 4.06}], "agreement": {"margin": 0.05, "all methods": {"on_each_member's_sign": {"agree": 3, "disagree": 0}, "on_each_pair's_order": {"agree": 2, "disagree": 0, "too_close_to_tell": 1}}, "PBEsol against r²SCAN+rVV10": {"on_each_member's_sign": {"agree": 3, "disagree": 0}, "on_each_pair's_order": {"agree": 2, "disagree": 0, "too_close_to_tell": 1}, "mean_difference": -0.467, "mean_absolute_difference_as_percent_of_the_mean_size": 9.3, "mean_absolute_difference_in_changes_between_members_as_percent_of_their_mean_size": 21.4}, "LDA against r²SCAN+rVV10": {"on_each_member's_sign": {"agree": 3, "disagree": 0}, "on_each_pair's_order": {"agree": 2, "disagree": 0, "too_close_to_tell": 1}, "mean_difference": -0.0233, "mean_absolute_difference_as_percent_of_the_mean_size": 0.5, "mean_absolute_difference_in_changes_between_members_as_percent_of_their_mean_size": 28.6}, "RPBE against r²SCAN+rVV10": {"on_each_member's_sign": {"agree": 3, "disagree": 0}, "on_each_pair's_order": {"agree": 2, "disagree": 0, "too_close_to_tell": 1}, "mean_difference": -0.947, "mean_absolute_difference_as_percent_of_the_mean_size": 18.8, "mean_absolute_difference_in_changes_between_members_as_percent_of_their_mean_size": 28.6}}}]}